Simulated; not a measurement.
{"series": "Adsorption of SiMe3(NMe2) on NHx-ended nitrides", "what_changes": "the nitride", "about": "These values are gathered from the members' own records, and the series may have further members that aren't given here. A pair of members is compared in the methods that have both. The methods disagree on it if two put it in opposite orders, each by more than any stated margin, and it's otherwise too close to tell if one is within that margin. Signs are counted likewise. A percentage is null where the mean size is within the margin. Agreement between methods doesn't show that they're right.", "quantities": [{"quantity": "adsorption energy, in eV", "methods_and_checks": ["Plane-wave PAW DFT, with one adsorbate in a periodic slab's cell. A learned potential proposed the poses, r²SCAN+rVV10 relaxed the best, and the other functionals took its lowest structure, which they relaxed again on metals and left as it was elsewhere, so another form may be lower in them. Each value is for the lowest structure found in which the adsorbate stays whole, counted from the clean slab and the free adsorbate, and is negative for binding. A member that reacted in every start, or in effect in its lowest structure, is missing. Reactions weren't searched for and no barrier was calculated, so a member with no remark on a lower product may be only metastable too. Members can also differ in their cell, as each one's coverage shows, and unlike surfaces in their slab's thickness and in how fully they're ended."], "members": [{"member": "AlN(0001), with NH₂ on three in four of the top Al atoms and NH₃ on the rest", "note": "1.0 per nm²; no bond to the surface; its class is unchecked against measurements", "r²SCAN+rVV10": -0.62, "rev-vdW-DF2": -0.55, "RPBE-D3": -0.63, "HSE06-D3": -0.64, "ωB97M-V": -0.68}, {"member": "β-Si₃N₄(0001) with 6.0 NH₂ and 6.0 NH per nm²", "note": "0.7 per nm²; hydrogen-bonded; its class is unchecked against measurements", "r²SCAN+rVV10": -0.54, "rev-vdW-DF2": -0.5, "RPBE-D3": -0.57, "HSE06-D3": -0.62, "ωB97M-V": -0.57}, {"member": "TiN(111), with a full layer of NH in the places of the next N", "note": "1.1 per nm²; hydrogen-bonded; its class is unchecked against measurements", "r²SCAN+rVV10": -0.66, "rev-vdW-DF2": -0.59, "vdW-DF2": -0.6}, {"member": "GaN(0001), with NH₂ on three in four of the top Ga atoms and NH₃ on the rest", "note": "1.0 per nm²; no bond to the surface; its class is unchecked against measurements", "r²SCAN+rVV10": -0.61, "rev-vdW-DF2": -0.52, "RPBE-D3": -0.57, "HSE06-D3": -0.61, "ωB97M-V": -0.67}, {"member": "θ-TaN(0001), with a full layer of NH in the places of the next N", "note": "1.1 per nm²; hydrogen-bonded; its class is unchecked against measurements", "r²SCAN+rVV10": -0.67, "rev-vdW-DF2": -0.58, "vdW-DF2": -0.61}], "agreement": {"margin": 0.05, "all methods": {"on_each_member's_sign": {"agree": 5, "disagree": 0}, "on_each_pair's_order": {"agree": 3, "disagree": 0, "too_close_to_tell": 7}}, "rev-vdW-DF2 against r²SCAN+rVV10": {"on_each_member's_sign": {"agree": 5, "disagree": 0}, "on_each_pair's_order": {"agree": 3, "disagree": 0, "too_close_to_tell": 7}, "mean_difference": 0.072, "mean_absolute_difference_as_percent_of_the_mean_size": 11.6, "mean_absolute_difference_in_changes_between_members_as_percent_of_their_mean_size": 38.7}, "RPBE-D3 against r²SCAN+rVV10": {"on_each_member's_sign": {"agree": 3, "disagree": 0}, "on_each_pair's_order": {"agree": 1, "disagree": 0, "too_close_to_tell": 2}, "mean_difference": 0.0, "mean_absolute_difference_as_percent_of_the_mean_size": 4.5, "mean_absolute_difference_in_changes_between_members_as_percent_of_their_mean_size": 87.5}, "HSE06-D3 against r²SCAN+rVV10": {"on_each_member's_sign": {"agree": 3, "disagree": 0}, "on_each_pair's_order": {"agree": 0, "disagree": 0, "too_close_to_tell": 3}, "mean_difference": -0.0333, "mean_absolute_difference_as_percent_of_the_mean_size": 5.6, "mean_absolute_difference_in_changes_between_members_as_percent_of_their_mean_size": 100.0}, "ωB97M-V against r²SCAN+rVV10": {"on_each_member's_sign": {"agree": 3, "disagree": 0}, "on_each_pair's_order": {"agree": 2, "disagree": 0, "too_close_to_tell": 1}, "mean_difference": -0.05, "mean_absolute_difference_as_percent_of_the_mean_size": 8.5, "mean_absolute_difference_in_changes_between_members_as_percent_of_their_mean_size": 37.5}, "vdW-DF2 against r²SCAN+rVV10": {"on_each_member's_sign": {"agree": 2, "disagree": 0}, "on_each_pair's_order": {"agree": 0, "disagree": 0, "too_close_to_tell": 1}, "mean_difference": 0.06, "mean_absolute_difference_as_percent_of_the_mean_size": 9.0, "mean_absolute_difference_in_changes_between_members_as_percent_of_their_mean_size": null}}}]}